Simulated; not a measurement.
{"series": "Adsorption of the carboxylic acids, RCOOH, on amorphous HfO₂ with 6.7 OH per nm²", "what_changes": "the group R", "about": "These values are gathered from the members' own records, and the series may have further members that aren't given here. A pair of members is compared in the methods that have both. The methods disagree on it if two put it in opposite orders, each by more than any stated margin, and it's otherwise too close to tell if one is within that margin. Signs are counted likewise. A percentage is null where the mean size is within the margin. Agreement between methods doesn't show that they're right.", "quantities": [{"quantity": "adsorption energy, in eV", "methods_and_checks": ["Plane-wave PAW DFT, with one adsorbate in a periodic slab's cell. A learned potential proposed the poses, r²SCAN+rVV10 relaxed the best, and the other functionals took its lowest structure, which they relaxed again on metals and left as it was elsewhere, so another form may be lower in them. Each value is for the lowest structure found in which the adsorbate stays whole, counted from the clean slab and the free adsorbate, and is negative for binding. A member that reacted in every start, or in effect in its lowest structure, is missing. Reactions weren't searched for and no barrier was calculated, so a member with no remark on a lower product may be only metastable too. Members can also differ in their cell, as each one's coverage shows, and unlike surfaces in their slab's thickness and in how fully they're ended."], "members": [{"member": "HCOOH", "note": "0.8 per nm²; O bonded to the surface's Hf at 2.35 Å, hydrogen-bonded, reaching below the outermost atoms; the search also met a lower product of a reaction, at -1.41 eV in r²SCAN+rVV10; its class is unchecked against measurements", "r²SCAN+rVV10": -1.24, "rev-vdW-DF2": -1.07, "RPBE-D3": -0.92, "HSE06-D3": -1.19, "ωB97M-V": -1.19}, {"member": "AcOH", "note": "0.8 per nm²; O bonded to the surface's Hf at 2.34 Å, hydrogen-bonded, reaching below the outermost atoms; its class is unchecked against measurements", "r²SCAN+rVV10": -1.33, "rev-vdW-DF2": -1.14, "RPBE-D3": -1.01, "HSE06-D3": -1.31, "ωB97M-V": -1.32}, {"member": "EtCOOH", "note": "0.8 per nm²; O bonded to the surface's Hf at 2.34 Å, hydrogen-bonded, reaching below the outermost atoms; its class is unchecked against measurements", "r²SCAN+rVV10": -1.5, "rev-vdW-DF2": -1.26, "RPBE-D3": -1.16, "HSE06-D3": -1.48, "ωB97M-V": -1.51}, {"member": "tBuCOOH", "note": "0.8 per nm²; O bonded to the surface's Hf at 2.28 Å, hydrogen-bonded, reaching below the outermost atoms; the search also met a lower product of a reaction, at -1.78 eV in r²SCAN+rVV10; its class is unchecked against measurements", "r²SCAN+rVV10": -1.58, "rev-vdW-DF2": -1.35, "RPBE-D3": -1.27, "HSE06-D3": -1.62, "ωB97M-V": -1.59}, {"member": "CF3COOH", "note": "0.8 per nm²; O bonded to the surface's Hf at 2.18 Å, with 1 Hf–O and 1 O–H bonds of the slab opened, reaching below the outermost atoms; the search also met a lower product of a reaction, at -1.82 eV in r²SCAN+rVV10; its class is unchecked against measurements", "r²SCAN+rVV10": -1.33, "rev-vdW-DF2": -0.98, "RPBE-D3": -0.47, "HSE06-D3": -1.24, "ωB97M-V": -1.21}], "agreement": {"margin": 0.05, "all methods": {"on_each_member's_sign": {"agree": 5, "disagree": 0}, "on_each_pair's_order": {"agree": 8, "disagree": 1, "too_close_to_tell": 1}}, "rev-vdW-DF2 against r²SCAN+rVV10": {"on_each_member's_sign": {"agree": 5, "disagree": 0}, "on_each_pair's_order": {"agree": 8, "disagree": 1, "too_close_to_tell": 1}, "mean_difference": 0.236, "mean_absolute_difference_as_percent_of_the_mean_size": 16.9, "mean_absolute_difference_in_changes_between_members_as_percent_of_their_mean_size": 48.2}, "RPBE-D3 against r²SCAN+rVV10": {"on_each_member's_sign": {"agree": 5, "disagree": 0}, "on_each_pair's_order": {"agree": 8, "disagree": 1, "too_close_to_tell": 1}, "mean_difference": 0.43, "mean_absolute_difference_as_percent_of_the_mean_size": 30.8, "mean_absolute_difference_in_changes_between_members_as_percent_of_their_mean_size": 131.8}, "HSE06-D3 against r²SCAN+rVV10": {"on_each_member's_sign": {"agree": 5, "disagree": 0}, "on_each_pair's_order": {"agree": 8, "disagree": 0, "too_close_to_tell": 2}, "mean_difference": 0.028, "mean_absolute_difference_as_percent_of_the_mean_size": 3.2, "mean_absolute_difference_in_changes_between_members_as_percent_of_their_mean_size": 34.1}, "ωB97M-V against r²SCAN+rVV10": {"on_each_member's_sign": {"agree": 5, "disagree": 0}, "on_each_pair's_order": {"agree": 8, "disagree": 0, "too_close_to_tell": 2}, "mean_difference": 0.032, "mean_absolute_difference_as_percent_of_the_mean_size": 2.9, "mean_absolute_difference_in_changes_between_members_as_percent_of_their_mean_size": 37.6}}}]}